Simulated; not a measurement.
{"material": "P3₂21 SiO₂(01-11) on Pmc2₁ ScAlN₂(110) [wurtzite (10-10)]", "family": "junctions of semiconductors and insulators", "design": {"substrate": "ScAlN2", "film": "SiO2", "fit": 1}, "method": "One abrupt interface between two stoichiometric slabs in vacuum, at 0 K, with the film strained to the substrate. Indices are on the axes of each space group's standard setting. Each crystal was relaxed beforehand in r²SCAN+rVV10 in VASP. The learned potential PET-MAD ranked its faces and endings, and with D3 chose the arrangement, and but for magnetic metals and some other magnets set the film's thinning and inner displacements and each slab's far face, which DFT holds as they are. r²SCAN+rVV10 in our DFT code (PAW, 480 eV, dipole correction) relaxed up to 6 Å on each side of the interface, and the same atoms of each slab alone, for up to three pairs of endings. The values are those of the pair with the highest work of separation less the cost of its two cuts, which is the potential's less what the bare slabs gain in DFT. Band edges are those of the unstrained bulk crystals in HSE06, plus any spin–orbit shift from r²SCAN in VASP, lined up by the atoms' potentials in each slab's middle, and followed to the interface along any field there.", "check_against_measurements": {"summary": "The valence offsets were compared with published measurements on 103 pairs, whatever face was measured, and the conduction offsets on 40, many of them derived from measured gaps. They were 0.91 and 0.93 eV off (root mean square). Half of the valence offsets were within 0.38 eV, but 19 missed by over 1 eV, and the worst by 3.9 eV. Sorted afterwards, those with a face that is said to be made neutral by a partly filled plane, or with a warning of a field, did no better than predicting no change, and those with a gap of over 6 eV were about 1.2 eV off. The work and the dipole are unchecked. About a fifth of the library was added after this comparison: most of its magnets, ordered alloys and semimetals, every crystal of over 24 atoms, and those with Pr, Nd or a noble gas.", "properties": {"valence offset": {"bar": "missed, with a mean error in a change of 0.92 eV, against a bar of 0.35 and 1.76 for predicting no change", "least_change_taken_as_resolved": "0.95 eV"}, "conduction offset": {"bar": "missed, with a mean error in a change of 0.70 eV, against a bar of 0.35 and 1.42 for predicting no change", "least_change_taken_as_resolved": "0.95 eV"}}}, "warnings": ["ScAlN₂ is a small ordered cell, which stands for a crystal whose mixed atoms are usually disordered. Its gap and band edges may differ from a random one's by a few tenths of an eV.", "Nothing tests how far the two crystals would react in time, or whether this interface could be grown. Other faces, endings or oxygen contents can give very different values."], "caution": "Some of these results are doubtful; see the notes after them.", "substrate": {"formula": "ScAlN2", "space_group": "Pmc2_1", "lattice_lengths_A": [3.322, 5.916, 4.934], "face": "(110)", "cells_in_the_ending": 1, "outer_planes_before_relaxing": "ScAlN₂, ScAlN₂ at 1.0 Å, ScAlN₂ at 3.0 Å", "on_the_relaxed_bare_face": "each element's outermost atom lies at a depth of 0.0 Å for Sc, 0.1 Å for N and 0.5 Å for Al", "hse06_gap_eV": 4.21, "r2scan_rvv10_gap_without_spin_orbit_coupling_eV": 3.37, "spin_orbit_coupling_included": false, "bare_ionisation_energy_eV": 5.17, "bare_electron_affinity_eV": 0.96}, "film": {"formula": "SiO2", "space_group": "P3_221", "lattice_lengths_A": [4.874, 4.874, 5.383], "face": "(01-11)", "cells_in_the_ending": 1, "outer_planes_before_relaxing": "O, SiO at 0.9 Å, SiO₂ at 1.3 Å, SiO at 1.7 Å", "on_the_relaxed_bare_face": "each element's outermost atom lies at a depth of 0.0 Å for O and 0.9 Å for Si", "note": "The lattice lengths are the unstrained crystal's, and the bare levels the strained film's.", "hse06_gap_eV": 7.86, "r2scan_rvv10_gap_without_spin_orbit_coupling_eV": 6.59, "spin_orbit_coupling_included": false, "bare_ionisation_energy_eV": 9.23, "bare_electron_affinity_eV": 1.37}, "fit": "2 cells of SiO₂(01-11) on 2 of ScAlN₂(110), with [2-1-10] along [001], in 66.9 Å² and 220 atoms; the film is strained by +1.2% and −0.8% in the plane and −0.1% along its normal", "values": {"valence_offset_eV": -3.34, "conduction_offset_eV": 0.31, "work_of_separation_J_per_m2": 2.0, "shortest_distance_across_A": 1.7, "interface_dipole_eV": 0.72, "alignment": "straddling (type I), with the lower conduction edge in ScAlN₂ and the higher valence edge in ScAlN₂"}, "standard_errors": {}, "definitions": {"valence_offset_eV": "The film's valence edge less the substrate's.", "conduction_offset_eV": "The film's conduction edge less the substrate's.", "work_of_separation_J_per_m2": "The energy to part the interface into two relaxed slabs, with the film still strained.", "shortest_distance_across_A": "The shortest distance between an atom of the substrate and one of the film.", "interface_dipole_eV": "How far joining raises the film's levels against the substrate's, from where a common vacuum level puts them."}, "search": ["the learned potential PET-MAD, with D3's dispersion, relaxed 32 placings, and has a work of separation of 2.08 J/m² for this one", "ScAlN₂ ends, before relaxing and in one cell of its face, in ScAlN₂, ScAlN₂ at 1.0 Å, ScAlN₂ at 3.0 Å", "SiO₂ ends, before relaxing and in one cell of its face, in O, SiO at 0.9 Å, SiO₂ at 1.3 Å, SiO at 1.7 Å", "ScAlN₂'s indices are on its ordered cell's axes, and its (110) is the (10-10) face of its parent wurtzite", "SiO₂ is chiral, and the search may have laid it in either hand"], "other_endings": [], "bonding": "shortest distance across 1.70 Å (Si–N, the film's atom first); contacts within 1.17 times their covalent radii and 0.7 Å of both atoms' shortest: Si–N 3.0 per nm² at 1.70–1.72 Å, O–Al 3.0 per nm² at 1.85–2.06 Å, O–Sc 6.0 per nm² at 2.25–2.46 Å", "structure": {"cell_A": [[4.934, 0.0, 0.0], [0.0, 13.569, 0.0], [0.0, 0.0, 51.84]], "symbols": "N Sc Al N N Al Sc N N Sc Al N N Al Sc N N Sc Al N N Al Sc N N Sc Al N N Al Sc N N Sc Al N N Al Sc N N Sc Al N N Al Sc N N Sc Al N N Al Sc N N Sc Al N N Al Sc N N Sc Al N N Al Sc N N Sc Al N N Al Sc N N Sc Al N N Al Sc N N Sc Al N N Al Sc N N Sc Al N N Al Sc N N Sc Al N N Al Sc N O Si O O Si O O Si O O Si O O Si O O Si O O Si O O Si O O Si O O Si O O Si O O Si O O Si O O Si O O Si O O Si O O Si O O Si O O Si O O Si O O Si O O Si O O Si O O Si O O Si O O Si O O Si O O Si O O Si O O Si O O Si O O Si O O Si O O Si O O Si O O Si O", "substrate_atoms": 112, "positions_from_the_learned_potential_A": [[4.5, 4.73, 6.84], [2.52, 4.68, 6.68], [2.67, 1.22, 7.16], [4.4, 1.12, 6.79], [1.93, 6.41, 7.61], [0.04, 6.36, 7.64], [4.92, 2.88, 7.67], [2.16, 2.9, 7.77], [4.61, 6.38, 9.6], [2.46, 6.29, 9.64], [2.57, 2.87, 9.69], [4.44, 2.75, 9.69], [1.97, 1.3, 10.5], [0.08, 1.21, 10.57], [4.92, 4.52, 10.61], [2.16, 4.48, 10.66], [4.63, 1.23, 12.47], [2.46, 1.18, 12.5], [2.56, 4.5, 12.54], [4.44, 4.39, 12.6], [1.97, 2.95, 13.41], [0.09, 2.85, 13.47], [4.93, 6.16, 13.51], [2.16, 6.12, 13.54], [4.63, 2.85, 15.37], [2.46, 2.81, 15.39], [2.56, 6.12, 15.44], [4.44, 6.02, 15.5], [1.97, 4.58, 16.3], [0.09, 4.47, 16.36], [4.93, 1.0, 16.41], [2.16, 0.96, 16.43], [4.63, 4.48, 18.27], [2.46, 4.44, 18.29], [2.56, 0.96, 18.33], [4.44, 0.86, 18.39], [1.97, 6.2, 19.2], [0.09, 6.1, 19.26], [4.93, 2.63, 19.3], [2.16, 2.59, 19.33], [4.6, 6.12, 21.16], [2.4, 6.06, 21.23], [2.53, 2.58, 21.22], [4.42, 2.52, 21.26], [1.99, 1.06, 22.12], [0.11, 0.94, 22.05], [4.83, 4.29, 22.21], [2.04, 4.15, 22.18], [4.62, 0.95, 23.85], [2.39, 1.04, 24.2], [2.33, 4.31, 24.08], [4.16, 4.17, 24.2], [1.48, 3.0, 25.35], [4.71, 2.54, 24.8], [4.92, 6.06, 25.14], [1.86, 5.98, 24.56], [4.5, 11.51, 6.84], [2.52, 11.46, 6.68], [2.67, 8.01, 7.16], [4.4, 7.91, 6.79], [1.93, 13.19, 7.61], [0.04, 13.14, 7.64], [4.92, 9.66, 7.67], [2.16, 9.68, 7.77], [4.61, 13.16, 9.6], [2.46, 13.08, 9.64], [2.57, 9.66, 9.69], [4.44, 9.54, 9.69], [1.97, 8.08, 10.5], [0.08, 7.99, 10.57], [4.92, 11.3, 10.61], [2.16, 11.26, 10.66], [4.63, 8.01, 12.47], [2.46, 7.97, 12.5], [2.56, 11.28, 12.54], [4.44, 11.18, 12.6], [1.97, 9.74, 13.41], [0.09, 9.63, 13.47], [4.93, 12.94, 13.51], [2.16, 12.9, 13.54], [4.63, 9.64, 15.37], [2.46, 9.59, 15.39], [2.56, 12.91, 15.44], [4.44, 12.8, 15.5], [1.97, 11.36, 16.3], [0.09, 11.26, 16.36], [4.93, 7.78, 16.41], [2.16, 7.74, 16.43], [4.63, 11.26, 18.27], [2.46, 11.22, 18.29], [2.56, 7.75, 18.33], [4.44, 7.64, 18.39], [1.97, 12.99, 19.2], [0.09, 12.88, 19.26], [4.93, 9.41, 19.3], [2.16, 9.37, 19.33], [4.65, 12.86, 21.15], [2.48, 12.86, 21.22], [2.57, 9.39, 21.21], [4.45, 9.31, 21.27], [1.96, 7.87, 22.08], [0.08, 7.76, 22.12], [0.03, 11.04, 22.23], [2.2, 10.96, 22.24], [4.59, 7.86, 23.98], [2.46, 7.81, 24.06], [2.62, 11.13, 24.09], [4.52, 10.92, 24.29], [2.13, 9.72, 25.31], [0.24, 9.29, 25.08], [0.05, 12.82, 25.02], [2.09, 12.76, 24.75], [3.18, 7.54, 45.16], [2.89, 12.42, 43.19], [4.93, 9.54, 44.38], [1.91, 11.4, 43.9], [4.0, 8.21, 44.06], [4.39, 11.99, 43.35], [0.16, 7.17, 43.26], [0.49, 10.74, 43.49], [3.15, 8.73, 42.7], [0.71, 10.29, 41.93], [3.11, 8.32, 41.17], [2.55, 12.15, 41.26], [2.08, 7.07, 40.9], [1.64, 10.76, 40.74], [4.52, 7.88, 40.53], [2.68, 9.63, 40.3], [0.64, 6.72, 40.32], [0.71, 11.09, 39.48], [0.71, 6.41, 38.74], [0.67, 10.83, 37.89], [2.59, 7.93, 37.75], [4.62, 9.59, 37.58], [1.64, 6.65, 37.45], [2.15, 10.5, 37.33], [0.12, 12.16, 37.16], [3.14, 9.25, 37.02], [0.71, 6.89, 36.16], [3.17, 8.99, 35.43], [0.67, 6.62, 34.57], [0.12, 10.51, 34.43], [2.15, 12.17, 34.26], [4.11, 9.23, 34.14], [2.15, 6.3, 34.01], [0.12, 7.95, 33.85], [0.67, 11.84, 33.7], [3.17, 9.47, 32.85], [0.71, 11.57, 32.11], [3.14, 9.17, 31.26], [0.24, 6.24, 31.33], [2.17, 7.91, 31.03], [1.5, 11.71, 30.72], [4.61, 8.78, 30.68], [2.5, 10.45, 30.5], [0.71, 7.54, 30.5], [0.33, 11.78, 29.55], [0.85, 7.1, 28.94], [0.29, 11.69, 27.94], [2.47, 8.88, 27.91], [4.23, 10.61, 27.18], [1.65, 7.52, 27.61], [1.8, 11.38, 27.49], [2.83, 6.41, 27.24], [2.65, 10.14, 26.9], [0.56, 7.8, 26.44], [0.71, 0.76, 45.16], [0.42, 5.63, 43.19], [2.46, 2.75, 44.38], [4.37, 4.61, 43.9], [1.53, 1.42, 44.06], [1.93, 5.2, 43.35], [2.63, 0.39, 43.26], [2.95, 3.96, 43.49], [0.68, 1.94, 42.7], [3.18, 3.51, 41.93], [0.64, 1.53, 41.17], [0.08, 5.37, 41.26], [4.55, 0.29, 40.9], [4.11, 3.98, 40.74], [2.05, 1.1, 40.53], [0.22, 2.85, 40.3], [3.1, 13.5, 40.32], [3.17, 4.3, 39.48], [3.17, 13.19, 38.74], [3.14, 4.04, 37.89], [0.12, 1.14, 37.75], [2.15, 2.8, 37.58], [4.11, 13.43, 37.45], [4.62, 3.71, 37.33], [2.59, 5.37, 37.16], [0.67, 2.47, 37.02], [3.17, 0.1, 36.16], [0.71, 2.21, 35.43], [3.14, 13.41, 34.57], [2.59, 3.73, 34.43], [4.62, 5.38, 34.26], [1.64, 2.45, 34.14], [4.62, 13.08, 34.01], [2.59, 1.17, 33.85], [3.14, 5.05, 33.7], [0.71, 2.68, 32.85], [3.17, 4.79, 32.11], [0.62, 2.34, 31.28], [2.43, 13.02, 30.7], [4.55, 1.09, 30.99], [4.21, 5.01, 30.9], [2.09, 2.04, 30.74], [0.08, 3.66, 30.54], [3.09, 0.86, 30.31], [3.53, 5.43, 29.51], [3.28, 0.94, 28.7], [3.51, 5.1, 27.94], [0.59, 2.17, 27.89], [2.52, 3.85, 27.75], [4.33, 1.14, 27.52], [0.02, 4.72, 27.17], [4.88, 13.15, 27.23], [1.19, 3.41, 26.98], [3.76, 1.67, 26.12]], "relaxed_positions_A": [[4.5, 4.73, 6.84], [2.52, 4.68, 6.68], [2.67, 1.22, 7.16], [4.4, 1.12, 6.79], [1.93, 6.41, 7.61], [0.04, 6.36, 7.64], [4.92, 2.88, 7.67], [2.16, 2.9, 7.77], [4.61, 6.38, 9.6], [2.46, 6.29, 9.64], [2.57, 2.87, 9.69], [4.44, 2.75, 9.69], [1.97, 1.3, 10.5], [0.08, 1.21, 10.57], [4.92, 4.52, 10.61], [2.16, 4.48, 10.66], [4.63, 1.23, 12.47], [2.46, 1.18, 12.5], [2.56, 4.5, 12.54], [4.44, 4.39, 12.6], [1.97, 2.95, 13.41], [0.09, 2.85, 13.47], [4.93, 6.16, 13.51], [2.16, 6.12, 13.54], [4.63, 2.85, 15.37], [2.46, 2.81, 15.39], [2.56, 6.12, 15.44], [4.44, 6.02, 15.5], [1.97, 4.58, 16.3], [0.09, 4.47, 16.36], [4.93, 1.0, 16.41], [2.16, 0.96, 16.43], [4.63, 4.48, 18.27], [2.46, 4.44, 18.29], [2.56, 0.96, 18.33], [4.44, 0.86, 18.39], [1.97, 6.2, 19.2], [0.09, 6.1, 19.26], [4.93, 2.63, 19.3], [2.16, 2.59, 19.33], [4.59, 6.11, 21.17], [2.4, 6.05, 21.23], [2.54, 2.57, 21.21], [4.42, 2.51, 21.26], [1.99, 1.05, 22.11], [0.12, 0.93, 22.05], [4.83, 4.27, 22.22], [2.04, 4.13, 22.19], [4.62, 0.94, 23.85], [2.4, 1.04, 24.19], [2.34, 4.31, 24.08], [4.17, 4.16, 24.21], [1.49, 2.99, 25.37], [4.73, 2.53, 24.8], [4.93, 6.05, 25.14], [1.88, 5.98, 24.58], [4.5, 11.51, 6.84], [2.52, 11.46, 6.68], [2.67, 8.01, 7.16], [4.4, 7.91, 6.79], [1.93, 13.19, 7.61], [0.04, 13.14, 7.64], [4.92, 9.66, 7.67], [2.16, 9.68, 7.77], [4.61, 13.16, 9.6], [2.46, 13.08, 9.64], [2.57, 9.66, 9.69], [4.44, 9.54, 9.69], [1.97, 8.08, 10.5], [0.08, 7.99, 10.57], [4.92, 11.3, 10.61], [2.16, 11.26, 10.66], [4.63, 8.01, 12.47], [2.46, 7.97, 12.5], [2.56, 11.28, 12.54], [4.44, 11.18, 12.6], [1.97, 9.74, 13.41], [0.09, 9.63, 13.47], [4.93, 12.94, 13.51], [2.16, 12.9, 13.54], [4.63, 9.64, 15.37], [2.46, 9.59, 15.39], [2.56, 12.91, 15.44], [4.44, 12.8, 15.5], [1.97, 11.36, 16.3], [0.09, 11.26, 16.36], [4.93, 7.78, 16.41], [2.16, 7.74, 16.43], [4.63, 11.26, 18.27], [2.46, 11.22, 18.29], [2.56, 7.75, 18.33], [4.44, 7.64, 18.39], [1.97, 12.99, 19.2], [0.09, 12.88, 19.26], [4.93, 9.41, 19.3], [2.16, 9.37, 19.33], [4.64, 12.85, 21.15], [2.47, 12.85, 21.22], [2.58, 9.38, 21.2], [4.46, 9.31, 21.28], [1.97, 7.87, 22.08], [0.08, 7.75, 22.12], [0.03, 11.03, 22.24], [2.19, 10.95, 22.24], [4.6, 7.86, 23.99], [2.46, 7.81, 24.06], [2.62, 11.13, 24.09], [4.52, 10.91, 24.3], [2.13, 9.71, 25.32], [0.23, 9.29, 25.07], [0.04, 12.82, 25.03], [2.08, 12.76, 24.76], [3.18, 7.54, 45.17], [2.9, 12.42, 43.2], [4.94, 9.54, 44.39], [1.91, 11.4, 43.91], [4.01, 8.21, 44.07], [4.4, 11.99, 43.36], [0.16, 7.18, 43.27], [0.49, 10.74, 43.5], [3.15, 8.73, 42.71], [0.72, 10.29, 41.94], [3.11, 8.32, 41.18], [2.55, 12.15, 41.27], [2.09, 7.08, 40.91], [1.64, 10.77, 40.75], [4.52, 7.88, 40.54], [2.69, 9.63, 40.31], [0.64, 6.72, 40.33], [0.71, 11.09, 39.49], [0.71, 6.41, 38.75], [0.68, 10.83, 37.9], [2.59, 7.93, 37.76], [4.62, 9.59, 37.59], [1.65, 6.65, 37.46], [2.16, 10.5, 37.34], [0.13, 12.16, 37.17], [3.14, 9.26, 37.03], [0.71, 6.89, 36.18], [3.18, 8.99, 35.44], [0.68, 6.63, 34.58], [0.12, 10.51, 34.44], [2.15, 12.17, 34.27], [4.12, 9.23, 34.15], [2.16, 6.3, 34.02], [0.13, 7.96, 33.86], [0.68, 11.84, 33.71], [3.18, 9.47, 32.86], [0.71, 11.58, 32.12], [3.15, 9.17, 31.27], [0.24, 6.24, 31.35], [2.18, 7.91, 31.06], [1.5, 11.71, 30.72], [4.62, 8.79, 30.69], [2.51, 10.46, 30.51], [0.72, 7.54, 30.51], [0.34, 11.78, 29.56], [0.85, 7.1, 28.96], [0.29, 11.7, 27.95], [2.45, 8.89, 27.92], [4.22, 10.63, 27.2], [1.64, 7.53, 27.61], [1.79, 11.39, 27.49], [2.82, 6.42, 27.26], [2.64, 10.14, 26.9], [0.54, 7.79, 26.45], [0.72, 0.76, 45.17], [0.43, 5.63, 43.2], [2.47, 2.75, 44.39], [4.38, 4.61, 43.91], [1.54, 1.42, 44.07], [1.93, 5.2, 43.36], [2.63, 0.39, 43.27], [2.96, 3.96, 43.5], [0.69, 1.94, 42.71], [3.18, 3.51, 41.94], [0.65, 1.54, 41.18], [0.09, 5.37, 41.27], [4.55, 0.29, 40.91], [4.11, 3.98, 40.75], [2.05, 1.1, 40.54], [0.22, 2.85, 40.31], [3.11, 13.5, 40.33], [3.18, 4.3, 39.49], [3.18, 13.19, 38.75], [3.14, 4.04, 37.9], [0.12, 1.15, 37.76], [2.15, 2.8, 37.59], [4.12, 13.43, 37.46], [4.62, 3.71, 37.34], [2.6, 5.37, 37.17], [0.68, 2.47, 37.03], [3.18, 0.1, 36.18], [0.71, 2.21, 35.44], [3.14, 13.41, 34.58], [2.59, 3.73, 34.44], [4.62, 5.39, 34.27], [1.65, 2.45, 34.15], [4.62, 13.08, 34.02], [2.6, 1.17, 33.86], [3.14, 5.06, 33.71], [0.71, 2.69, 32.86], [3.18, 4.79, 32.12], [0.62, 2.35, 31.29], [2.44, 13.02, 30.72], [4.55, 1.1, 31.01], [4.21, 5.02, 30.91], [2.1, 2.04, 30.76], [0.09, 3.67, 30.56], [3.1, 0.87, 30.31], [3.52, 5.43, 29.52], [3.28, 0.94, 28.71], [3.5, 5.1, 27.94], [0.59, 2.18, 27.91], [2.52, 3.85, 27.77], [4.33, 1.15, 27.53], [0.01, 4.72, 27.19], [4.89, 13.16, 27.26], [1.19, 3.41, 26.98], [3.78, 1.65, 26.13]], "largest_force_eV_per_A": 0.077}, "notes_on_the_results": {"warnings": ["Alone, the slab of SiO₂ has states deep in its gap, as a face that isn't fully reconstructed does. Its bare levels, the dipole and the work may therefore be far from a real surface's, and so may the line-up where the crystals hardly bond.", "Alone, the slab of SiO₂ has rearranged, moving an atom of O by 1.9 Å. Its bare levels are that slab's, and the work is measured against it."]}, "run_times": ["structure search with the learned potential PET-MAD and D3 (220 atoms): 970 s on 16 vCPUs (AMD EPYC).", "r²SCAN+rVV10 potentials and edges of a bulk crystal in our DFT code, 2 runs (8 to 9 atoms): 4 to 8 s each on 16 vCPUs (AMD EPYC).", "HSE06 band edges of a bulk crystal in our DFT code, 2 runs (8 to 9 atoms): 5 to 16 s each on 16 vCPUs (AMD EPYC).", "r²SCAN+rVV10 relaxation of a slab in our DFT code, 3 runs (108 to 220 atoms): 109 to 639 s each on 16 vCPUs (AMD EPYC, Intel Xeon).", "r²SCAN+rVV10 single point of a slab in our DFT code, 3 runs (108 to 220 atoms): 34 to 147 s each on 16 vCPUs (AMD EPYC)."]}